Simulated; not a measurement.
{"property": "local vibrational modes of a defect", "host": "rutile SnO₂", "formula": "SnO2", "defect": "N on a site of O paired with Zn on a site of Sn", "symbol": "N_O–Zn_Sn", "charge": "+2", "space_group_of_the_host": "P4_2/mnm", "series": ["Local modes of N on a site of O paired with another defect, in rutile SnO₂", "Local modes of N_O–Zn_Sn in rutile SnO₂, by charge", "Local modes of N_O–Zn_Sn(+2) across hosts"], "method": "Every value is calculated by DFT, and not measured, in the plane-wave PAW program VASP 6.6.1, and is in the meta-GGA r²SCAN unless it's under another method's name. The cell has 72 sites, on the lattice of r²SCAN in our DFT code, with one mean-value k-point, a cutoff of 500 eV and the PAW files N_GW_new, O_GW_new, Sn_d and Zn_GW. Its charge has a uniform background, and its forces no correction for that. Each run began with a rough one in PBEsol, from neutral atoms, whose mismatch in charge can set off a BRMIX warning there. The form and spin that it starts from were the lowest at this charge in HSE06, in a search of many sites, shapes and spins in our DFT code, on an earlier build, in which this charge is stable for some Fermi levels. That leaves out states whose carrier spreads into the host's bands. Such a search misses a lower form in about 4% of cases. r²SCAN relaxed that start, and moved the light atom (N#1) by ±0.02 Å along three axes. The other force constants began as the perfect supercell's in r²SCAN, with guessed springs for new bonds. Those that a local mode needs were then calculated, by further moves along it, until at least 95% of it lay along calculated moves. That analysis is by our own code. To compare methods, the screened hybrid HSE06 and the GGAs PBEsol and RPBE were each set to relax the defect in that cell, and to move it there along the highest of those modes, up to three (only the highest of a degenerate set), allowing for a small change in their shape. All keep that one lattice. Each method's own would change its values. There is no dispersion term, spin–orbit coupling, temperature or zero-point expansion of the lattice.", "lab_check": "For modes of heavier atoms, r²SCAN passed a check against 45 measured lines in semiconductors, with none in an oxide. It found no mode for one. Its harmonic values of the rest were 2.0% off on average and 9% at worst, and its changes between defects in one host were 8% off, with the right sign in 269 of the 270 that were over 3%. HSE06 was about 2% off, and PBEsol and RPBE 3 to 4% too low. Over both H and heavier atoms, 45 isotope shifts were 4.6% off. Most of the measured lines were read in abstracts, reviews and tables, and no mode in a gap of the host's bands was among them.", "known_error": "In 95 defects in oxides, nitrides and other crystals with wide gaps, a cell of about twice this size changed local modes by 0.5% on average and 2.6% at most, but for one that relaxed otherwise. A 2×2×2 k-mesh changed those of about 120 defects by 0.2% on average and 3% at most. Harder PAW files at 950 eV changed 115 defects' modes by 0.5% on average and 7% at most. Moving every atom changed three defects' by at most 0.2%. A mode near a band's edge can count as local in one cell and not in another, and one can be missed if it's weakly localised, above all in a gap, or if it lies mostly on a displaced neighbour. Under 1,000 cm⁻¹ HSE06's values, which come from its forces, are now and then rough. ", "definitions": "A local mode here lies outside the perfect crystal's phonon bands (over 1% above their top, or in a gap and 2.5% clear of them), and has at least 30% of its kinetic energy on the light atoms and their neighbours. The defect's other atoms may have modes of their own, which are given apart, and only where they were calculated and lie over 2% above the bands. The point group is that of the atoms within about 3 Å of the defect, to 0.05 Å. Modes that it makes degenerate are given as one, at their mean, since the cell's shape and its k-points can split them, and can lower the point group too. Wavenumbers are harmonic unless they're called anharmonic, and are for each element's commonest isotope. Whether a mode shows in infrared absorption or Raman scattering isn't calculated. A light atom's force constants and own wavenumbers are with every other atom held, along its three principal axes, and aren't lines of a spectrum. Its quartiles are those of the wavenumbers among which its kinetic energy along that axis is shared once all atoms move. Inside the host's bands these are rough, since they rest mostly on the perfect crystal's force constants, and are no sharp lines. A small v is a vacancy.", "notes": ["The perfect host's force constants were calculated with the PAW file Sn_d_GW in place of Sn_d."], "structure_in_r²SCAN": {"shape": "One Zn lies between the sites, with 3 O at 1.86 to 1.89 Å and 1 N at 2.17 Å. One N lies between the sites, with 2 O at 1.36 to 1.38 Å and 1 Zn at 2.17 Å. A 3-fold site of O is empty, 2.76 Å from the Zn and 1.98 Å from the N. A 6-fold site of Sn is empty, 1.08 Å from the Zn and 1.10 Å from the N. The two empty sites are 2.07 Å apart. Those two atoms are 2.17 Å apart.", "point_group": "C1", "atoms_Å": {"N#1": "0.000 0.000 0.000", "O#2": "1.296 0.425 0.033", "O#3": "-0.545 0.136 -1.261", "Zn#4": "0.240 -2.144 0.207"}, "largest_force_left_eV/Å": 0.006}, "electrons_in_r²SCAN": {"net_spin_μB": 1, "moments_in_the_atoms'_spheres_μB": {"N#1": 0.51, "O#2": 0.15, "O#3": 0.06}, "least_gap_within_one_spin_at_the_k_point_eV": 1.72, "energies_of_other_net_spins_above_it_unrelaxed_eV": {"3 μB": 2.77}}, "top_of_the_host's_phonon_bands_in_r²SCAN": "774 cm⁻¹, from the force constants of a perfect cell of 120 sites. Those lack the long-range field of the longest longitudinal optical waves, which may lie higher, or in a gap. Without that field a gap among the optical bands can also close, and a mode in it then isn't listed.", "local_modes": [{"r²SCAN_wavenumber_cm⁻¹": 1037, "degeneracy": 1, "lies": "34% above the host's phonon bands", "shares_of_its_kinetic_energy": {"N#1": 0.55, "O#2": 0.3, "O#3": 0.14}, "moves_for_a_longest_of_1": {"N#1": "-0.59 -0.42 0.69", "O#2": "0.61 0.27 -0.20", "O#3": "-0.05 0.08 -0.47"}, "changes_of_bonds_with_those_moves": {"N#1–O#2": 1.33, "N#1–O#3": 0.89, "N#1–Zn#4": -0.43}, "direction_of_N#1's_move": "47° from the c axis", "isotopes_in_r²SCAN": [{"change": "¹⁵N in place of ¹⁴N at N#1", "wavenumber_cm⁻¹": 1018, "shift_cm⁻¹": -18.9}, {"change": "¹⁸O in place of ¹⁶O at O#2", "wavenumber_cm⁻¹": 1020, "shift_cm⁻¹": -17.1}], "by_method_cm⁻¹": {"r²SCAN": 1037, "HSE06": 1119, "PBEsol": 1010, "RPBE": 993}, "methods'_range_as_%_of_their_mean": 12.2}, {"r²SCAN_wavenumber_cm⁻¹": 827, "degeneracy": 1, "lies": "7% above the host's phonon bands", "motion": "N#1 moves to and fro between O#2 and O#3, lengthening one distance as it shortens the other: an asymmetric stretch.", "shares_of_its_kinetic_energy": {"N#1": 0.49, "O#3": 0.16, "O#2": 0.11}, "moves_for_a_longest_of_1": {"N#1": "0.70 0.03 0.72", "O#2": "-0.41 -0.15 -0.09", "O#3": "-0.15 0.08 -0.51"}, "changes_of_bonds_with_those_moves": {"N#1–O#2": -1.13, "N#1–O#3": 1.46, "N#1–Zn#4": -0.12}, "direction_of_N#1's_move": "44° from the c axis", "isotopes_in_r²SCAN": [{"change": "¹⁵N in place of ¹⁴N at N#1", "wavenumber_cm⁻¹": 814, "shift_cm⁻¹": -12.7}], "by_method_cm⁻¹": {"r²SCAN": 827, "HSE06": 929, "PBEsol": 844, "RPBE": 810}, "methods'_range_as_%_of_their_mean": 14.0}], "modes_above_the_bands_on_the_defect's_other_atoms": [{"r²SCAN_wavenumber_cm⁻¹": 802, "atom_with_the_largest_share": "O (61%), 5.1 Å from the nearest light atom, with Sn at 1.97 Å, Sn at 2.04 Å and Sn at 2.08 Å"}, {"r²SCAN_wavenumber_cm⁻¹": 790, "atom_with_the_largest_share": "O (35%), 5.3 Å from the nearest light atom, with Sn at 2.01 Å, Sn at 2.06 Å and Sn at 2.07 Å"}], "light_atoms_in_r²SCAN": [{"atom": "N#1", "neighbours_Å": {"O#2": 1.364, "O#3": 1.38, "Zn#4": 2.167}, "principal_axes": [{"axis": "0.56 0.44 -0.70", "force_constant_eV/Å²": 34.5, "own_wavenumber_cm⁻¹": 818, "quartiles_cm⁻¹": [390, 1040, 1040]}, {"axis": "0.76 0.06 0.65", "force_constant_eV/Å²": 22.8, "own_wavenumber_cm⁻¹": 666, "quartiles_cm⁻¹": [300, 770, 830]}, {"axis": "-0.32 0.90 0.30", "force_constant_eV/Å²": 6.05, "own_wavenumber_cm⁻¹": 343, "quartiles_cm⁻¹": [280, 350, 370]}]}], "bonds_by_method_Å": {"mean from N#1 to O#2 and O#3": {"r²SCAN": 1.372, "HSE06": 1.352, "PBEsol": 1.364, "RPBE": 1.379}}, "host_crystal": {"primitive_cell_Å": ["0.0000 0.0000 3.2007", "4.7596 0.0000 0.0000", "0.0000 4.7596 0.0000"], "supercell_matrices": {"72 sites": [[-3, 0, 0], [1, -2, 0], [0, 1, 2]]}}, "run_times": ["r²SCAN relaxation, force constants and local modes, in VASP, in the small cell (72 atoms): 9,584 s on 16 vCPUs (Intel Xeon).", "HSE06 relaxation and displacements, in VASP, in the small cell (72 atoms): 5,590 s on 32 vCPUs (AMD EPYC).", "PBEsol relaxation and displacements, in VASP, in the small cell (72 atoms): 1,548 s on 16 vCPUs (AMD EPYC).", "RPBE relaxation and displacements, in VASP, in the small cell (72 atoms): 1,122 s on 16 vCPUs (Intel Xeon).", "r²SCAN single point at another spin, in VASP, in the small cell (72 atoms): 222 s on 16 vCPUs (AMD EPYC)."]}